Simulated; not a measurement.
{"formula": "Rb4InSbBr12", "space_group": "P4/mmm", "property": "effective masses", "method": {"name": "r²SCAN+rVV10 without spin–orbit coupling or phonons, as the bare bands' conductivity masses, averaged over each edge's carriers at 300 K", "program": "The DFT code and BoltzTraP2 26.3.1"}, "notes": ["A carrier's mass is the harmonic mean over directions.", "The distance to the next band is the least at one k-point, among the states within 0.1 eV of the edge.", "A density-of-states mass gives the effective density of states at 300 K, and can lie under the conductivity mass where a band isn't parabolic.", "Spin–orbit coupling on its heavy atoms can change the masses markedly.", "Values are capped at 50 mₑ. A heavier mass is only rough, and the interpolation's noise can make it far too light.", "The calculated cell is nearly 4 copies of a smaller one. That folds the bands, so the next band can be the same one, brought from another wavevector."], "caution": "Some of these results are doubtful; see the notes after them.", "structure": {"cell": {"a": 7.537, "c": 10.445}, "sites": [["Rb", "4i", 0, 0.5, 0.2267], ["In", "1a", 0, 0, 0], ["Sb", "1d", 0.5, 0.5, 0.5], ["Br", "2g", 0, 0, 0.2589], ["Br", "2h", 0.5, 0.5, 0.2538], ["Br", "4j", 0.2505, 0.2505, 0], ["Br", "4k", 0.2578, 0.2578, 0.5]], "relaxed_in": "r²SCAN+rVV10", "starting_structure": "a guess, made by putting other elements into another crystal's structure, and relaxing or resizing it with learned potentials"}, "values": {"electron_mass_mₑ": 0.48, "electron_masses_by_direction_mₑ": {"in the ab plane": 0.47, "along c": 0.52}, "electron_density_of_states_mass_mₑ": 0.43, "effective_density_of_conduction_states_at_300_K_per_cm3": 7.1e+18, "distance_to_the_next_conduction_band_eV": 2.96, "hole_mass_mₑ": 1.5, "hole_masses_by_direction_mₑ": {"in the ab plane": 0.99, "along c": "over 50"}, "hole_density_of_states_mass_mₑ": 2.4, "effective_density_of_valence_states_at_300_K_per_cm3": 9.5e+19, "distance_to_the_next_valence_band_eV": 0.09}, "ground_state": {"method": "r²SCAN+rVV10", "program": "dft", "energy_above_hull_meV_per_atom": 0, "magnetic_order": "none"}, "notes_on_the_results": {"notes": ["Holes: 0.99 mₑ in the ab plane and over 380 along c, with a harmonic mean of 1.48. Their density-of-states mass, with all bands and valleys, is 2.43 mₑ. At the edge's own wavevector, the next band lies 0.19 eV lower. Among the states within 0.1 eV of the edge, that vertical distance falls to about 0.09 eV.", "The gap of these bands, 0.37 eV, is well under HSE06's with spin–orbit coupling, 0.96, so their edges may be other states than the real ones, or have other shapes.", "The remaining notes are on the crystal's structure and ground state.", "In r²SCAN+rVV10, a gap as narrow as this crystal's is often half the real one, or less."], "on_the_method": {"known_error": "These bands' gap is far from HSE06's, which our tests don't cover, and a light band's mass can then be off by a factor of two or more."}}, "run_times": {"this_property": ["r²SCAN+rVV10 single point with band energies, 6 runs (18 atoms, 36 k-points): from 10 s (bands at 18 k-points) to 41 s (bands at 320 k-points) on 16 vCPUs, summing to 2.3 min.", "r²SCAN+rVV10 single point with band energies (18 atoms, 36 k-points, bands at 1 k-point): 25 s on 4 vCPUs (Intel Xeon).", "BoltzTraP2, band interpolation and Boltzmann transport (18 atoms, 7 bands, 328 irreducible k-points): 8 s on 4 vCPUs (AMD EPYC).", "Together these used 39 vCPU-minutes."]}}